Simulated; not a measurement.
{"series": "Adsorption of TaF5 on α-Al₂O₃(0001)", "what_changes": "how the surface is ended", "about": "These values are gathered from the members' own records, and the series may have further members that aren't given here. A pair of members is compared in the methods that have both. The methods disagree on it if two put it in opposite orders, each by more than any stated margin, and it's otherwise too close to tell if one is within that margin. Signs are counted likewise. A percentage is null where the mean size is within the margin. Agreement between methods doesn't show that they're right.", "quantities": [{"quantity": "adsorption energy, in eV", "methods_and_checks": ["Plane-wave PAW DFT, with one adsorbate in a periodic slab's cell. A learned potential proposed the poses, r²SCAN+rVV10 relaxed the best, and the other functionals took its lowest structure, which they relaxed again on metals and left as it was elsewhere, so another form may be lower in them. Each value is for the lowest structure found in which the adsorbate stays whole, counted from the clean slab and the free adsorbate, and is negative for binding. A member that reacted in every start, or in effect in its lowest structure, is missing. Reactions weren't searched for and no barrier was calculated, so a member with no remark on a lower product may be only metastable too. Members can also differ in their cell, as each one's coverage shows, and unlike surfaces in their slab's thickness and in how fully they're ended."], "members": [{"member": "bare α-Al₂O₃(0001)", "note": "0.7 per nm²; Ta bonded to the surface's O at 2.09 Å; counted from the monomer, though its vapour can be largely dimers; its class is unchecked against measurements", "r²SCAN+rVV10": -4.62, "rev-vdW-DF2": -4.03, "RPBE-D3": -3.5, "HSE06-D3": -4.44, "ωB97M-V": -4.54}, {"member": "fluorinated α-Al₂O₃(0001), with 15.3 bridging F per nm²", "note": "0.7 per nm²; Ta partly bonded to the surface's F at 2.80 Å; counted from the monomer, though its vapour can be largely dimers; its class is unchecked against measurements", "r²SCAN+rVV10": -0.37, "rev-vdW-DF2": -0.2, "RPBE-D3": -0.2, "HSE06-D3": -0.37, "ωB97M-V": -0.35}, {"member": "hydroxylated α-Al₂O₃(0001), with 15.3 bridging OH per nm²", "note": "0.7 per nm²; Ta bonded to the surface's O at 2.10 Å, hydrogen-bonded, with 1 Al–O bond of the slab opened; counted from the monomer, though its vapour can be largely dimers; its class is unchecked against measurements", "r²SCAN+rVV10": -2.01, "rev-vdW-DF2": -1.73, "RPBE-D3": -1.66, "HSE06-D3": -2.03, "ωB97M-V": -2.03}], "agreement": {"margin": 0.05, "all methods": {"on_each_member's_sign": {"agree": 3, "disagree": 0}, "on_each_pair's_order": {"agree": 3, "disagree": 0}}, "rev-vdW-DF2 against r²SCAN+rVV10": {"on_each_member's_sign": {"agree": 3, "disagree": 0}, "on_each_pair's_order": {"agree": 3, "disagree": 0}, "mean_difference": 0.347, "mean_absolute_difference_as_percent_of_the_mean_size": 14.9, "mean_absolute_difference_in_changes_between_members_as_percent_of_their_mean_size": 9.9}, "RPBE-D3 against r²SCAN+rVV10": {"on_each_member's_sign": {"agree": 3, "disagree": 0}, "on_each_pair's_order": {"agree": 3, "disagree": 0}, "mean_difference": 0.547, "mean_absolute_difference_as_percent_of_the_mean_size": 23.4, "mean_absolute_difference_in_changes_between_members_as_percent_of_their_mean_size": 22.4}, "HSE06-D3 against r²SCAN+rVV10": {"on_each_member's_sign": {"agree": 3, "disagree": 0}, "on_each_pair's_order": {"agree": 3, "disagree": 0}, "mean_difference": 0.0533, "mean_absolute_difference_as_percent_of_the_mean_size": 2.9, "mean_absolute_difference_in_changes_between_members_as_percent_of_their_mean_size": 4.7}, "ωB97M-V against r²SCAN+rVV10": {"on_each_member's_sign": {"agree": 3, "disagree": 0}, "on_each_pair's_order": {"agree": 3, "disagree": 0}, "mean_difference": 0.0267, "mean_absolute_difference_as_percent_of_the_mean_size": 1.7, "mean_absolute_difference_in_changes_between_members_as_percent_of_their_mean_size": 2.4}}}]}